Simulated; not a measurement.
{"series": "Wet etching by OH⁻, with 2 further water molecules: In(OH)₂(H₂O) bound to an element of group V", "what_changes": "the group that leaves", "about": "These values are gathered from the members' own records, and the series may have further members that aren't given here. A pair of members is compared in the methods that have both. The methods disagree on it if two put it in opposite orders, each by more than any stated margin, and it's otherwise too close to tell if one is within that margin. Signs are counted likewise. A percentage is null where the mean size is within the margin. Agreement between methods doesn't show that they're right.", "quantities": [{"quantity": "the free-energy barrier at 25 °C, in kJ/mol, as the largest rise from the separate reactants, their complex or an intermediate", "methods_and_checks": ["Each cluster is a free molecule, whose name gives the bond that breaks after a dash, or as atoms 1 and 2 of its SMILES, and one step's rate isn't a film's etch rate. The functionals' values are def2-TZVPD single points by PySCF 2.15.1, in SMD water unless another continuum is named, on B3LYP-D4's structures, which a learned potential proposed, and with B3LYP-D4's vibrations. Any CCSD(T) is Psi4 1.11's DLPNO, with MP2's correction to the basis limit and ωB97M-V's solvation. The separate reactants are the cluster alone, and the etchant with its waters, each at 1 mol/L but for water, which is pure. Every method's barrier is along the path whose top is the lowest found by ωB97M-V, though it may start from a minimum beside that path, and every method's highest free energy is on that same path, which needn't be the lowest by the other methods. These calculations missed their check against measurements. ωB97M-V's barriers are 13 kJ/mol (17%) off on average for molecules in water, and order 49 of 53 clearly different pairs rightly, but its differences are about as far off as the measured ones are large. Against films' etch rates it's 27 kJ/mol (30%) off for Si, Ge and their compounds, and 44 (54%) too low for metals' oxides. It orders only 24 of 35 clear pairs of films rightly, and wrongly makes nitride faster than silica in dilute HF, and Ge slower than Si in H₂O₂.", "A metal starts with at most four neighbours here, fewer than it has in many solids, and so may react far more easily than its film. Its levels include its uptake of water, which is taken to be fast, so they aren't like for like with a nonmetal's. It can take up only the case's own few waters, which it shares with any second metal, so it may still have too few.", "Water's own path also runs in such a bath, so a barrier above water's doesn't mean that this etchant slows the step."], "members": [{"member": "In(OH)₂(H₂O)–PH₂", "note": "Hydrolysis. Its record lists a doubt.", "ωB97M-V": 103.7, "PBE0-D3(BJ)": 113.4, "r²SCAN-D4": 100.5, "LC-ωPBE-D3(BJ)": 109.6, "CCSD(T)": 108.6, "ωB97M-V in C-PCM": 108.7}, {"member": "In(OH)₂(H₂O)–AsH₂", "note": "Hydrolysis. Its record lists a doubt.", "ωB97M-V": 111.7, "PBE0-D3(BJ)": 117.7, "r²SCAN-D4": 106.0, "LC-ωPBE-D3(BJ)": 109.3, "ωB97M-V in C-PCM": 110.0}], "agreement": {"margin": 4.0, "all methods": {"on_each_member's_sign": {"agree": 2, "disagree": 0}, "on_each_pair's_order": {"agree": 0, "disagree": 0, "too_close_to_tell": 1}}, "PBE0-D3(BJ) against ωB97M-V": {"on_each_member's_sign": {"agree": 2, "disagree": 0}, "on_each_pair's_order": {"agree": 1, "disagree": 0}, "mean_difference": 7.85, "mean_absolute_difference_as_percent_of_the_mean_size": 7.3, "mean_absolute_difference_in_changes_between_members_as_percent_of_their_mean_size": 46.3}, "r²SCAN-D4 against ωB97M-V": {"on_each_member's_sign": {"agree": 2, "disagree": 0}, "on_each_pair's_order": {"agree": 1, "disagree": 0}, "mean_difference": -4.45, "mean_absolute_difference_as_percent_of_the_mean_size": 4.1, "mean_absolute_difference_in_changes_between_members_as_percent_of_their_mean_size": 31.2}, "LC-ωPBE-D3(BJ) against ωB97M-V": {"on_each_member's_sign": {"agree": 2, "disagree": 0}, "on_each_pair's_order": {"agree": 0, "disagree": 0, "too_close_to_tell": 1}, "mean_difference": 1.75, "mean_absolute_difference_as_percent_of_the_mean_size": 3.9, "mean_absolute_difference_in_changes_between_members_as_percent_of_their_mean_size": 103.7}, "ωB97M-V in C-PCM against ωB97M-V": {"on_each_member's_sign": {"agree": 2, "disagree": 0}, "on_each_pair's_order": {"agree": 0, "disagree": 0, "too_close_to_tell": 1}, "mean_difference": 1.65, "mean_absolute_difference_as_percent_of_the_mean_size": 3.1, "mean_absolute_difference_in_changes_between_members_as_percent_of_their_mean_size": 83.8}}}, {"quantity": "the path's highest free energy above the separate reactants at 25 °C, in kJ/mol", "methods_and_checks": ["Each cluster is a free molecule, whose name gives the bond that breaks after a dash, or as atoms 1 and 2 of its SMILES, and one step's rate isn't a film's etch rate. The functionals' values are def2-TZVPD single points by PySCF 2.15.1, in SMD water unless another continuum is named, on B3LYP-D4's structures, which a learned potential proposed, and with B3LYP-D4's vibrations. Any CCSD(T) is Psi4 1.11's DLPNO, with MP2's correction to the basis limit and ωB97M-V's solvation. The separate reactants are the cluster alone, and the etchant with its waters, each at 1 mol/L but for water, which is pure. Every method's barrier is along the path whose top is the lowest found by ωB97M-V, though it may start from a minimum beside that path, and every method's highest free energy is on that same path, which needn't be the lowest by the other methods. These calculations missed their check against measurements. ωB97M-V's barriers are 13 kJ/mol (17%) off on average for molecules in water, and order 49 of 53 clearly different pairs rightly, but its differences are about as far off as the measured ones are large. Against films' etch rates it's 27 kJ/mol (30%) off for Si, Ge and their compounds, and 44 (54%) too low for metals' oxides. It orders only 24 of 35 clear pairs of films rightly, and wrongly makes nitride faster than silica in dilute HF, and Ge slower than Si in H₂O₂.", "A metal starts with at most four neighbours here, fewer than it has in many solids, and so may react far more easily than its film. Its levels include its uptake of water, which is taken to be fast, so they aren't like for like with a nonmetal's. It can take up only the case's own few waters, which it shares with any second metal, so it may still have too few.", "Water's own path also runs in such a bath, so a barrier above water's doesn't mean that this etchant slows the step."], "members": [{"member": "In(OH)₂(H₂O)–PH₂", "ωB97M-V": 59.5, "PBE0-D3(BJ)": 66.5, "r²SCAN-D4": 51.7, "LC-ωPBE-D3(BJ)": 67.5, "CCSD(T)": 60.8, "ωB97M-V in C-PCM": 37.6}, {"member": "In(OH)₂(H₂O)–AsH₂", "ωB97M-V": 67.5, "PBE0-D3(BJ)": 70.9, "r²SCAN-D4": 56.9, "LC-ωPBE-D3(BJ)": 66.7, "ωB97M-V in C-PCM": 36.4}], "agreement": {"margin": 4.0, "all methods": {"on_each_member's_sign": {"agree": 2, "disagree": 0}, "on_each_pair's_order": {"agree": 0, "disagree": 0, "too_close_to_tell": 1}}, "PBE0-D3(BJ) against ωB97M-V": {"on_each_member's_sign": {"agree": 2, "disagree": 0}, "on_each_pair's_order": {"agree": 1, "disagree": 0}, "mean_difference": 5.2, "mean_absolute_difference_as_percent_of_the_mean_size": 8.2, "mean_absolute_difference_in_changes_between_members_as_percent_of_their_mean_size": 45.0}, "r²SCAN-D4 against ωB97M-V": {"on_each_member's_sign": {"agree": 2, "disagree": 0}, "on_each_pair's_order": {"agree": 1, "disagree": 0}, "mean_difference": -9.2, "mean_absolute_difference_as_percent_of_the_mean_size": 14.5, "mean_absolute_difference_in_changes_between_members_as_percent_of_their_mean_size": 35.0}, "LC-ωPBE-D3(BJ) against ωB97M-V": {"on_each_member's_sign": {"agree": 2, "disagree": 0}, "on_each_pair's_order": {"agree": 0, "disagree": 0, "too_close_to_tell": 1}, "mean_difference": 3.6, "mean_absolute_difference_as_percent_of_the_mean_size": 6.9, "mean_absolute_difference_in_changes_between_members_as_percent_of_their_mean_size": 110.0}, "ωB97M-V in C-PCM against ωB97M-V": {"on_each_member's_sign": {"agree": 2, "disagree": 0}, "on_each_pair's_order": {"agree": 0, "disagree": 0, "too_close_to_tell": 1}, "mean_difference": -26.5, "mean_absolute_difference_as_percent_of_the_mean_size": 41.7, "mean_absolute_difference_in_changes_between_members_as_percent_of_their_mean_size": 115.0}}}]}